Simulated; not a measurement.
{"series": "Local modes of B_Ga–Sn_Ga(+1) across hosts", "what_changes": "the host", "about": "These values are gathered from the members' own records, and the series may have further members that aren't given here. A pair of members is compared in the methods that have both. The methods disagree on it if two put it in opposite orders, each by more than any stated margin, and it's otherwise too close to tell if one is within that margin. Signs are counted likewise. A percentage is null where the mean size is within the margin. Agreement between methods doesn't show that they're right.", "quantities": [{"quantity": "the harmonic wavenumber of the highest local vibrational mode of the defect's light atoms and their neighbours, in cm⁻¹", "methods_and_checks": ["Plane-wave PAW DFT in VASP, by finite displacements, in cells of 64 to 224 sites. Each method relaxes the defect itself, on one fixed lattice. A mode counts as local only outside the host's phonon bands, so a defect with none may still vibrate faster than one whose mode lies in a gap between them. Another method's value is for the mode that is highest in r²SCAN, though it may not be that method's own highest. It's r²SCAN's value times their ratio, which may be from a smaller cell or fewer k-points. A small v is a vacancy. For modes of heavier atoms, r²SCAN passed a check against 45 measured lines in semiconductors, with none in an oxide. It found no mode for one. Its harmonic values of the rest were 2.0% off on average and 9% at worst, and its changes between defects in one host were 8% off, with the right sign in 269 of the 270 that were over 3%. HSE06 was about 2% off, and PBEsol and RPBE 3 to 4% too low."], "members": [{"member": "wurtzite GaN", "note": "In r²SCAN it lies 5% above the host's phonon bands, but so near them that the longest longitudinal optical waves, which the cell lacks, may reach it. The light atom with the largest share is B (46%), which is nearest to N at 1.63 Å and N at 1.65 Å.", "r²SCAN": 777.0, "HSE06": 794.0, "PBEsol": 769.0, "RPBE": 779.0}, {"member": "zinc-blende GaAs", "note": "In r²SCAN it lies 76% above the host's phonon bands. The light atom with the largest share is B (94%), which is nearest to As at 2.17 Å and As at 2.17 Å.", "r²SCAN": 501.0, "HSE06": 531.0, "PBEsol": 511.0, "RPBE": 520.0}], "agreement": {"margin": 10.0, "all methods": {"on_each_member's_sign": {"agree": 2, "disagree": 0}, "on_each_pair's_order": {"agree": 1, "disagree": 0}}, "HSE06 against r²SCAN": {"on_each_member's_sign": {"agree": 2, "disagree": 0}, "on_each_pair's_order": {"agree": 1, "disagree": 0}, "mean_difference": 23.5, "mean_absolute_difference_as_percent_of_the_mean_size": 3.7, "mean_absolute_difference_in_changes_between_members_as_percent_of_their_mean_size": 4.7}, "PBEsol against r²SCAN": {"on_each_member's_sign": {"agree": 2, "disagree": 0}, "on_each_pair's_order": {"agree": 1, "disagree": 0}, "mean_difference": 1.0, "mean_absolute_difference_as_percent_of_the_mean_size": 1.4, "mean_absolute_difference_in_changes_between_members_as_percent_of_their_mean_size": 6.5}, "RPBE against r²SCAN": {"on_each_member's_sign": {"agree": 2, "disagree": 0}, "on_each_pair's_order": {"agree": 1, "disagree": 0}, "mean_difference": 10.5, "mean_absolute_difference_as_percent_of_the_mean_size": 1.6, "mean_absolute_difference_in_changes_between_members_as_percent_of_their_mean_size": 6.2}}}]}